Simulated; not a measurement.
{"series": "Guests on sites of Ga at the extrinsic stacking fault on (1 1 1) in zinc-blende GaAs", "what_changes": "the guest", "about": "These values are gathered from the members' own records, and the series may have further members that aren't given here. A pair of members is compared in the methods that have both. The methods disagree on it if two put it in opposite orders, each by more than any stated margin, and it's otherwise too close to tell if one is within that margin. Signs are counted likewise. A percentage is null where the mean size is within the margin. Agreement between methods doesn't show that they're right.", "quantities": [{"quantity": "the segregation energy on the site nearest the fault's middle, in eV", "methods_and_checks": [{"for": ["Be on a site of Ga, at a charge of −1", "Mg on a site of Ga, at a charge of −1", "Ca on a site of Ga, at a charge of −1", "Mn on a site of Ga, at a charge of −1", "Zn on a site of Ga, at a charge of −1", "Cd on a site of Ga, at a charge of −1"], "about": "Each energy is against a site far from the fault, and is negative where the fault binds the guest. The fault is polar: in r²SCAN an electron's potential energy steps by +0.003 eV across it, as the height rises towards the cation face. So a negative guest lies 0.003 eV higher anywhere above the fault, until free carriers screen the step. Its energies are shifted to count from the crystal on the other side, with the repeated cell's own field taken out. Every method takes r²SCAN's step, so they agree more than they otherwise would. r²SCAN relaxed a member in VASP 6.6.1, with plane waves and PAW, and any other functional is a single point on that structure, scaled to its own volume but for HSE06, which had one k-point and adds r²SCAN's change from that to its mesh. No segregation energy has been checked against a measurement. Any checks and tests that are quoted were made in another program, our DFT code, on like cells. On 33 cases in semiconductors, the two programs' segregation energies differed on average by 0.005 eV (2%) in r²SCAN and 0.004 (2%) in HSE06, and at most by 0.04 of 1.5 eV."}, {"for": ["B on a site of Ga, neutral", "Al on a site of Ga, neutral", "Sc on a site of Ga, neutral", "Fe on a site of Ga, neutral", "As on a site of Ga, neutral", "Y on a site of Ga, neutral", "Sb on a site of Ga, neutral", "Tl on a site of Ga, neutral"], "about": "Each energy is against a site far from the fault, and is negative where the fault binds the guest. r²SCAN relaxed a member in VASP 6.6.1, with plane waves and PAW, and any other functional is a single point on that structure, scaled to its own volume but for HSE06, which had one k-point and adds r²SCAN's change from that to its mesh. No segregation energy has been checked against a measurement. Any checks and tests that are quoted were made in another program, our DFT code, on like cells. On 33 cases in semiconductors, the two programs' segregation energies differed on average by 0.005 eV (2%) in r²SCAN and 0.004 (2%) in HSE06, and at most by 0.04 of 1.5 eV."}, {"for": ["C on a site of Ga, at a charge of +1", "Si on a site of Ga, at a charge of +1", "Ti on a site of Ga, at a charge of +1", "Ge on a site of Ga, at a charge of +1", "Zr on a site of Ga, at a charge of +1", "Sn on a site of Ga, at a charge of +1"], "about": "Each energy is against a site far from the fault, and is negative where the fault binds the guest. The fault is polar: in r²SCAN an electron's potential energy steps by +0.003 eV across it, as the height rises towards the cation face. So a positive guest lies 0.003 eV higher anywhere below the fault, until free carriers screen the step. Its energies are shifted to count from the crystal on the other side, with the repeated cell's own field taken out. Every method takes r²SCAN's step, so they agree more than they otherwise would. r²SCAN relaxed a member in VASP 6.6.1, with plane waves and PAW, and any other functional is a single point on that structure, scaled to its own volume but for HSE06, which had one k-point and adds r²SCAN's change from that to its mesh. No segregation energy has been checked against a measurement. Any checks and tests that are quoted were made in another program, our DFT code, on like cells. On 33 cases in semiconductors, the two programs' segregation energies differed on average by 0.005 eV (2%) in r²SCAN and 0.004 (2%) in HSE06, and at most by 0.04 of 1.5 eV."}], "members": [{"member": "Be on a site of Ga, at a charge of −1", "r2SCAN": 0.017, "HSE06": 0.014, "PBEsol": 0.013}, {"member": "B on a site of Ga, neutral", "r2SCAN": 0.0, "HSE06": -0.002, "PBEsol": -0.005}, {"member": "C on a site of Ga, at a charge of +1", "r2SCAN": -0.013, "HSE06": -0.017, "PBEsol": -0.016}, {"member": "Mg on a site of Ga, at a charge of −1", "r2SCAN": -0.014, "HSE06": -0.013, "PBEsol": -0.012}, {"member": "Al on a site of Ga, neutral", "r2SCAN": -0.011, "HSE06": -0.011, "PBEsol": -0.013}, {"member": "Si on a site of Ga, at a charge of +1", "r2SCAN": -0.015, "HSE06": -0.014, "PBEsol": -0.017}, {"member": "Ca on a site of Ga, at a charge of −1", "r2SCAN": -0.11, "HSE06": -0.097, "PBEsol": -0.094}, {"member": "Sc on a site of Ga, neutral", "r2SCAN": -0.071, "HSE06": -0.065, "PBEsol": -0.07}, {"member": "Ti on a site of Ga, at a charge of +1", "r2SCAN": -0.054, "HSE06": -0.046, "PBEsol": -0.061}, {"member": "Mn on a site of Ga, at a charge of −1", "r2SCAN": 0.0, "HSE06": -0.004, "PBEsol": 0.007}, {"member": "Fe on a site of Ga, neutral", "r2SCAN": -0.009, "HSE06": -0.011, "PBEsol": -0.01}, {"member": "Zn on a site of Ga, at a charge of −1", "r2SCAN": 0.015, "HSE06": 0.014, "PBEsol": 0.017}, {"member": "Ge on a site of Ga, at a charge of +1", "r2SCAN": -0.004, "HSE06": -0.004, "PBEsol": -0.003}, {"member": "As on a site of Ga, neutral", "r2SCAN": -0.114, "HSE06": -0.111, "PBEsol": -0.111}, {"member": "Y on a site of Ga, neutral", "r2SCAN": -0.129, "HSE06": -0.115, "PBEsol": -0.12}, {"member": "Zr on a site of Ga, at a charge of +1", "r2SCAN": -0.1, "HSE06": -0.09, "PBEsol": -0.104}, {"member": "Cd on a site of Ga, at a charge of −1", "r2SCAN": 0.0, "HSE06": 0.001, "PBEsol": 0.006}, {"member": "Sn on a site of Ga, at a charge of +1", "r2SCAN": -0.012, "HSE06": -0.011, "PBEsol": -0.011}, {"member": "Sb on a site of Ga, neutral", "r2SCAN": -0.176, "HSE06": -0.172, "PBEsol": -0.165}, {"member": "Tl on a site of Ga, neutral", "r2SCAN": 0.0, "HSE06": 0.002, "PBEsol": 0.004}], "agreement": {"margin": 0.01, "all methods": {"on_each_member's_sign": {"agree": 14, "disagree": 0, "too_close_to_tell": 6}, "on_each_pair's_order": {"agree": 138, "disagree": 0, "too_close_to_tell": 52}}, "HSE06 against r2SCAN": {"on_each_member's_sign": {"agree": 14, "disagree": 0, "too_close_to_tell": 6}, "on_each_pair's_order": {"agree": 145, "disagree": 0, "too_close_to_tell": 45}, "mean_difference": 0.0024, "mean_absolute_difference_as_percent_of_the_mean_size": 9.3, "mean_absolute_difference_in_changes_between_members_as_percent_of_their_mean_size": 9.8}, "PBEsol against r2SCAN": {"on_each_member's_sign": {"agree": 14, "disagree": 0, "too_close_to_tell": 6}, "on_each_pair's_order": {"agree": 143, "disagree": 0, "too_close_to_tell": 47}, "mean_difference": 0.00175, "mean_absolute_difference_as_percent_of_the_mean_size": 10.5, "mean_absolute_difference_in_changes_between_members_as_percent_of_their_mean_size": 11.0}}}, {"quantity": "the segregation energy on the next site, 2.0 Å from the fault's middle, in eV", "methods_and_checks": [{"for": ["Be on a site of Ga, at a charge of −1", "Mg on a site of Ga, at a charge of −1", "Ca on a site of Ga, at a charge of −1", "Mn on a site of Ga, at a charge of −1", "Zn on a site of Ga, at a charge of −1", "Cd on a site of Ga, at a charge of −1"], "about": "Each energy is against a site far from the fault, and is negative where the fault binds the guest. The fault is polar: in r²SCAN an electron's potential energy steps by +0.003 eV across it, as the height rises towards the cation face. So a negative guest lies 0.003 eV higher anywhere above the fault, until free carriers screen the step. Its energies are shifted to count from the crystal on the other side, with the repeated cell's own field taken out. Every method takes r²SCAN's step, so they agree more than they otherwise would. r²SCAN relaxed a member in VASP 6.6.1, with plane waves and PAW, and any other functional is a single point on that structure, scaled to its own volume but for HSE06, which had one k-point and adds r²SCAN's change from that to its mesh. No segregation energy has been checked against a measurement. Any checks and tests that are quoted were made in another program, our DFT code, on like cells. On 33 cases in semiconductors, the two programs' segregation energies differed on average by 0.005 eV (2%) in r²SCAN and 0.004 (2%) in HSE06, and at most by 0.04 of 1.5 eV."}, {"for": ["B on a site of Ga, neutral", "Al on a site of Ga, neutral", "Sc on a site of Ga, neutral", "Fe on a site of Ga, neutral", "As on a site of Ga, neutral", "Y on a site of Ga, neutral", "Sb on a site of Ga, neutral", "Tl on a site of Ga, neutral"], "about": "Each energy is against a site far from the fault, and is negative where the fault binds the guest. r²SCAN relaxed a member in VASP 6.6.1, with plane waves and PAW, and any other functional is a single point on that structure, scaled to its own volume but for HSE06, which had one k-point and adds r²SCAN's change from that to its mesh. No segregation energy has been checked against a measurement. Any checks and tests that are quoted were made in another program, our DFT code, on like cells. On 33 cases in semiconductors, the two programs' segregation energies differed on average by 0.005 eV (2%) in r²SCAN and 0.004 (2%) in HSE06, and at most by 0.04 of 1.5 eV."}, {"for": ["C on a site of Ga, at a charge of +1", "Si on a site of Ga, at a charge of +1", "Ti on a site of Ga, at a charge of +1", "Ge on a site of Ga, at a charge of +1", "Zr on a site of Ga, at a charge of +1", "Sn on a site of Ga, at a charge of +1"], "about": "Each energy is against a site far from the fault, and is negative where the fault binds the guest. The fault is polar: in r²SCAN an electron's potential energy steps by +0.003 eV across it, as the height rises towards the cation face. So a positive guest lies 0.003 eV higher anywhere below the fault, until free carriers screen the step. Its energies are shifted to count from the crystal on the other side, with the repeated cell's own field taken out. Every method takes r²SCAN's step, so they agree more than they otherwise would. r²SCAN relaxed a member in VASP 6.6.1, with plane waves and PAW, and any other functional is a single point on that structure, scaled to its own volume but for HSE06, which had one k-point and adds r²SCAN's change from that to its mesh. No segregation energy has been checked against a measurement. Any checks and tests that are quoted were made in another program, our DFT code, on like cells. On 33 cases in semiconductors, the two programs' segregation energies differed on average by 0.005 eV (2%) in r²SCAN and 0.004 (2%) in HSE06, and at most by 0.04 of 1.5 eV."}], "members": [{"member": "Be on a site of Ga, at a charge of −1", "r2SCAN": 0.034, "HSE06": 0.033, "PBEsol": 0.036}, {"member": "B on a site of Ga, neutral", "r2SCAN": 0.046, "HSE06": 0.042, "PBEsol": 0.039}, {"member": "C on a site of Ga, at a charge of +1", "r2SCAN": 0.028, "HSE06": 0.022, "PBEsol": 0.017}, {"member": "Mg on a site of Ga, at a charge of −1", "r2SCAN": -0.02, "HSE06": -0.018, "PBEsol": -0.017}, {"member": "Al on a site of Ga, neutral", "r2SCAN": -0.002, "HSE06": -0.001, "PBEsol": -0.002}, {"member": "Si on a site of Ga, at a charge of +1", "r2SCAN": 0.004, "HSE06": 0.004, "PBEsol": 0.0}, {"member": "Ca on a site of Ga, at a charge of −1", "r2SCAN": -0.069, "HSE06": -0.061, "PBEsol": -0.065}, {"member": "Sc on a site of Ga, neutral", "r2SCAN": -0.058, "HSE06": -0.052, "PBEsol": -0.061}, {"member": "Ti on a site of Ga, at a charge of +1", "r2SCAN": -0.064, "HSE06": -0.058, "PBEsol": -0.073}, {"member": "Mn on a site of Ga, at a charge of −1", "r2SCAN": -0.016, "HSE06": -0.017, "PBEsol": -0.01}, {"member": "Fe on a site of Ga, neutral", "r2SCAN": -0.023, "HSE06": -0.022, "PBEsol": -0.025}, {"member": "Zn on a site of Ga, at a charge of −1", "r2SCAN": 0.008, "HSE06": 0.004, "PBEsol": 0.013}, {"member": "Ge on a site of Ga, at a charge of +1", "r2SCAN": -0.006, "HSE06": -0.005, "PBEsol": -0.008}, {"member": "As on a site of Ga, neutral", "r2SCAN": -0.062, "HSE06": -0.057, "PBEsol": -0.062}, {"member": "Y on a site of Ga, neutral", "r2SCAN": -0.079, "HSE06": -0.071, "PBEsol": -0.079}, {"member": "Zr on a site of Ga, at a charge of +1", "r2SCAN": -0.088, "HSE06": -0.082, "PBEsol": -0.096}, {"member": "Cd on a site of Ga, at a charge of −1", "r2SCAN": -0.021, "HSE06": -0.02, "PBEsol": -0.013}, {"member": "Sn on a site of Ga, at a charge of +1", "r2SCAN": -0.029, "HSE06": -0.026, "PBEsol": -0.029}, {"member": "Sb on a site of Ga, neutral", "r2SCAN": -0.09, "HSE06": -0.083, "PBEsol": -0.089}, {"member": "Tl on a site of Ga, neutral", "r2SCAN": -0.033, "HSE06": -0.03, "PBEsol": -0.028}], "agreement": {"margin": 0.01, "all methods": {"on_each_member's_sign": {"agree": 15, "disagree": 0, "too_close_to_tell": 5}, "on_each_pair's_order": {"agree": 152, "disagree": 0, "too_close_to_tell": 38}}, "HSE06 against r2SCAN": {"on_each_member's_sign": {"agree": 16, "disagree": 0, "too_close_to_tell": 4}, "on_each_pair's_order": {"agree": 159, "disagree": 0, "too_close_to_tell": 31}, "mean_difference": 0.0021, "mean_absolute_difference_as_percent_of_the_mean_size": 9.5, "mean_absolute_difference_in_changes_between_members_as_percent_of_their_mean_size": 10.0}, "PBEsol against r2SCAN": {"on_each_member's_sign": {"agree": 15, "disagree": 0, "too_close_to_tell": 5}, "on_each_pair's_order": {"agree": 155, "disagree": 0, "too_close_to_tell": 35}, "mean_difference": -0.0006, "mean_absolute_difference_as_percent_of_the_mean_size": 10.3, "mean_absolute_difference_in_changes_between_members_as_percent_of_their_mean_size": 12.8}}}]}